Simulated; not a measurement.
{"formula": "Sr5Pd6P6", "space_group": "Pmma", "property": "orbital make-up of the electronic states", "method": {"name": "r²SCAN, with Löwdin's projections of the states", "program": "our DFT code", "known_error": "In our tests on 61 crystals, our DFT code and VASP agreed within 0.05 eV on a centre and 1 point on a share nine times in ten, but another choice of orbitals often changes a share by 10 to 60% of itself, and typically moves a centre by 0.1 eV, or by 0.3 for an early metal's d and 0.7 for a metal's p."}, "notes": ["Our DFT code projects the states on free atoms' orbitals, made orthogonal by Löwdin's method, and our own script averages over energy, so counts and shares are approximate.", "A shell's centre is the mean energy of the middle 80% of its filled states, over all its element's atoms, and its marks are the means around their 10% and 90% points. Its count includes its share of the bonds, so a formally empty shell has one too.", "Energies are from the Fermi level, and states are counted down to −12 eV, or −17 for P 3p. A shell may have gaps between its marks, so its centre is a mean and needn't be a level. Weight in a distant band can pull a mark far out, and the centre too.", "Densities of states are of both spins, and are converged to about 5%, except beside narrow peaks and in dips. Those at the Fermi level are averaged over about 0.1 eV, so beside a steep edge they take in its tail.", "The rest of the states lies in shells that aren't named, such as most elements' outer s, or in no orbital, as between the atoms. Most metals' empty p shells aren't projected on, so their neighbours' counts and shares take in part of that weight.", "The empty d shell of Sr is projected on for the shares, and not for the counts.", "The d shell of Sr is wide enough to take in part of the neighbours' states, so its weight at the Fermi level can be too high."], "structure": {"cell": {"a": 8.679, "b": 4.165, "c": 19.358}, "sites": [["Sr", "2a", 0, 0, 0], ["Sr", "4i", 0.0004, 0, 0.3712], ["Sr", "4j", 0.0071, 0.5, 0.1836], ["Pd", "2d", 0, 0.5, 0.5], ["Pd", "2e", 0.25, 0, 0.1221], ["Pd", "2e", 0.25, 0, 0.5009], ["Pd", "2f", 0.25, 0.5, 0.3087], ["Pd", "2f", 0.25, 0.5, 0.6965], ["Pd", "2f", 0.25, 0.5, 0.9325], ["P", "2e", 0.25, 0, 0.2475], ["P", "2e", 0.25, 0, 0.756], ["P", "2e", 0.25, 0, 0.8723], ["P", "2f", 0.25, 0.5, 0.0587], ["P", "2f", 0.25, 0.5, 0.4315], ["P", "2f", 0.25, 0.5, 0.5716]], "relaxed_in": "r²SCAN", "starting_structure": "a guess, made by putting other elements into another crystal's structure, and relaxing or resizing it with learned potentials"}, "values": {"filled_shells": {"Pd 4d": {"electrons_per_atom": 9.4, "centre_eV": -3.2, "lower_mark_eV": -4.9, "upper_mark_eV": -1.5}, "P 3p": {"electrons_per_atom": 4.1, "centre_eV": -3.21, "lower_mark_eV": -5.6, "upper_mark_eV": -0.6}}, "states_at_the_fermi_level_per_eV_per_atom": 0.34, "mean_states_per_eV_per_atom_in_ranges_from_the_fermi_level": {"−1.5 to 0 eV": 0.56, "−0.3 to 0 eV": 0.35, "0 to 0.3 eV": 0.3, "0 to 1.5 eV": 0.25}, "shares_at_the_fermi_level_percent": {"P 3p": 45, "Pd 4d": 28, "Sr 4d": 19, "the rest": 8}, "states_at_the_fermi_level_per_eV_per_atom_of_its_element": {"Sr 4d": 0.22, "Pd 4d": 0.27, "P 3p": 0.44}}, "ground_state": {"method": "r²SCAN", "program": "our DFT code", "energy_above_hull_meV_per_atom": 0, "magnetic_order": "none"}, "notes_on_the_results": {"notes": ["Within 1.5 eV of the Fermi level the density of states, per eV and atom and averaged over about 0.1 eV, is highest (0.77) at −0.60 eV. Within 1.5 eV of the Fermi level it is lowest (0.17) at +0.70 eV."]}, "run_times": {"this_property": ["Our DFT code, r²SCAN single point with density of states, 2 runs (34 atoms, 108 k-points, 512-point k-mesh for the density of states): 4.2 to 5.2 min each on 16 vCPUs (Intel Xeon).", "Of these, the runs added for the analysis of the shells (methods run: r²SCAN) used 83 vCPU-minutes.", "Of these, the runs added for the analysis of the Fermi level (methods run: r²SCAN) used 68 vCPU-minutes.", "A calculation may also rest on runs that weren't added for it."]}}